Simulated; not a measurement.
{"film": "amorphous In–Ga–Zn oxide (In:Ga:Zn = 1:3:6)", "defect": "one H in an oxygen vacancy", "series": "Single H atoms in oxygen vacancies in amorphous In–Ga–Zn oxide (In:Ga:Zn = 1:3:6), from site to site", "method": "Plane-wave PAW DFT in our DFT code, at the one k-point (¼, ¼, ¼) and at the film's own fixed lattice. r²SCAN found the structures, with the middle of a smooth cutoff at 330 eV in the searches and then at 540 eV. HSE06, DD-PBE0 and HISS are single points at those structures, at 510 eV. DD-PBE0 has 1/ε∞ = 0.288 of exact exchange, by the film's calculated ε∞, and HISS is a double range-separated hybrid. An even number of electrons was relaxed without spin, and then tested for a lower magnetic state in r²SCAN, but in the hybrids only at saddles with a narrow gap. \"HSE06, relaxed\" is no single point, but has each structure converged again in HSE06. At each charge DFT relaxed starting structures about the site, and for a full shell that stayed there a learned potential proposed more. The lowest form at the site was taken, which needn't be the lowest in the cell. Where hops were searched, it then settled, step by step, into any lower minimum that it reaches with its electrons kept, either over less than 0.2 eV or, if that minimum is no hop away, by a way no higher than its lowest hop. Values are for the settled form unless they say otherwise. Only forms with the H on metal were searched, and a hydroxyl beside trapped electrons may lie lower. Further electrons count as the defect's if a metal within 4.2 Å of the H has a good share of them, so their trap may be a new bond beside it. Some starts at −1 moved metals or an O by 1 to 3 Å to make room for one, and how fast such a form arises is unknown. The learned potential followed up only the first round of those starts, and only where that gave a new or lower form. A hop moves an O or H by over 1.5 Å to another site, or changes what an H is bonded to. It keeps any trapped electrons at every minimum and saddle on its way, and in r²SCAN has a barrier back of at least 0.15 eV. Its barrier is r²SCAN's highest saddle over the start, with no zero-point energy or correction for images. Where it has several, those within 0.1 eV of that one were tested too, and some lower ones, as where its prefactor is large. Its rate adds the waiting time over any of them that lengthens the wait by a quarter or more in some method. An untested one may still be the slowest. A rate is along that one way, and counts no time in any minimum but the start. A hop's end may fall further. A single hop may be undone, so these aren't the activation energies of diffusion. Climbing-image nudged elastic bands (NEBs) ran towards the likeliest neighbouring minima. A saddle was sought at each hump, and any that converged was relaxed down both sides, until saddles, or NEBs with no hump, joined the two ends, or a few rounds had run. The lowest hops found are given, with each sort of end in turn. Rates are from harmonic transition-state theory with quantum modes and no thermal expansion, times Skodje and Truhlar's tunnelling factor for a parabolic barrier. A prefactor is one saddle's rate divided by exp(−barrier/kT), so it includes the zero-point energy, which the barrier leaves out. Every method's rate has r²SCAN's prefactor, in which any other mode within 15 cm⁻¹ of zero counts as 15. The modes are the whole cell's, at the lower cutoff. Structures and charges are r²SCAN's. In, Ga and Zn count as bonded to O within 2.65, 2.35 and 2.5 Å, and to H within 2.45, 2.2 and 2.25. A bond to O is broken or made if it passes that by 0.15 Å on both sides. Coordinates are in Å from the O, the vacant site, the H or the middle of two H.", "film's_making": "The film is modelled by 8 cubic, periodic and stoichiometric cells of 154 atoms, with no surface and no hydrogen of their own. A learned potential cooled each from a melt, at 10 K/ps from 1,900 to 700 K, at no pressure. r²SCAN relaxed the cells to zero pressure, though a cube keeps a shear stress of about 1 GPa, and aged them: it put a vacancy (neutral, and +2) or a proton at each O, or a hydride beside each metal atom, relaxed, undid that and relaxed again, and kept any form that was over 0.04 eV lower with no O–O or metal–metal bond. A wider search can still find lower ones. A sputtered or ALD film isn't made so, and its structure may differ.", "known_errors": "At 34 sites r²SCAN's search was repeated with twice the effort and another seed. Of their 50 lowest barriers, 37 stayed within 0.05 eV. The rest moved by a median of 24%, and three several-fold, mostly as the defect began in another form. At the full cutoff and with opposite finite differences, 12 hops' r²SCAN prefactors moved by 0.08 of a decade (root mean square; 20%), but the harmonic approximation itself wasn't tested. Converged again in cells eight times as large, in r²SCAN at the lower cutoff, 61 barriers moved by 0.10 eV (root mean square; 12% of their mean), and most where the defect rearranges the film widely. Nine more had saddles whose filled level lay over r²SCAN's conduction edge or within 0.3 eV of it, and at least four of those ionised. Even with their electrons kept at the defect, the nine fell by 25% on average (17% in HSE06 at those structures), and two by over 75%. At the same structures, 31 r²SCAN barriers differed in VASP by 0.05 eV (root mean square; 6%). Against the RPA at the same structures, 36 barriers of defects with H were on average 12% lower in r²SCAN, and 7 to 8% in HSE06 and DD-PBE0, while HISS's scattered by 12%. For 24 of bare vacancies, the root mean square difference was 5% in HSE06 and DD-PBE0, 10% in r²SCAN and 14% in HISS.", "lab_check": "We found no measured barrier or rate that is known to be this defect's, so these values are unchecked. Models of films' anneals and transistors' drift that were built on like calculations have missed their tests against measurements.", "cell": {"atoms": "In7 Ga21 Zn42 O84", "side_Å": 12.43, "film's_density_g/cm³": 5.44}, "site": "cell 6, site 73 (Ga2Zn2), an O that was chosen at random, apart from its cell's others", "charges": [{"charge": "+1", "start": {"vacant_O_site_in_the_perfect_film": {"its_metals_(and_how_many_O_each_has)": "Ga at 1.87 Å (4 O), Ga at 1.95 Å (4 O), Zn at 1.99 Å (4 O), Zn at 2.33 Å (5 O)", "Bader_charge_e": -1.33, "electron's_potential_energy_over_the_mean_at_O_eV": -0.64}, "hydrogen_is": "H on metal", "hydrogen": [{"nearest_O_Å": 2.59, "its_metals": "Ga at 1.61 Å (3 O), Zn at 2.08 Å (4 O)", "Bader_charge_e": -0.45}]}, "search": "36 relaxations at neighbouring places, 32 NEBs and 47 saddles", "hops": [{"hop": "from H on metal to a hydroxyl", "saddles_on_the_way": 1, "H_moves_Å": [3.46], "film's_change": {"furthest_move": "O by 1.23 Å", "move_over_0.5_Å": "2 O, 3 Zn and 1 Ga", "bonds_broken": "2 In–O and 3 Zn–O", "bonds_made": "1 In–O, 1 Ga–O and 3 Zn–O"}, "saddle": {"its_unstable_mode_moves_most": "H", "hydrogen": [{"nearest_O_Å": 1.235, "next_O_Å": 2.62, "between_those_O_Å": 2.84, "nearest_O's_metals": "Ga at 1.89 Å (4 O), Zn at 1.97 Å (4 O), Zn at 2.12 Å (4 O)", "Bader_charge_e": 0.16}], "atoms_within_3.5_Å_of_the_moving_H_xyz": "H 0.00 0.00 0.00; O -1.01 0.17 -0.70; Ga 1.70 -0.27 0.69; Zn -0.73 1.88 0.24; Ga -1.47 -1.60 -0.23; O 0.07 -2.44 -0.94; O 2.34 0.11 -1.21; Zn 1.14 -1.13 -2.10; O -1.73 -1.60 1.51; O 1.16 2.65 -0.18; Zn -0.53 -0.57 2.89; Ga 1.87 1.87 -1.74; Zn -1.77 -0.28 -2.62; O 2.41 -2.00 0.93; O 2.92 0.90 1.46", "imaginary_wavenumber_cm⁻¹": 1099}, "end": {"hydrogen_is": "a hydroxyl", "hydrogen": [{"nearest_O_Å": 0.97, "next_O_Å": 2.48, "between_those_O_Å": 3.42, "nearest_O's_metals": "Zn at 2.03 Å (3 O), Zn at 2.07 Å (4 O), Ga at 2.32 Å (5 O)", "Bader_charge_e": 0.56}], "trapped_electrons": {"of_the_highest_filled_level": "Ga with 3 O has 18% (and gains 0.70 e), Zn with 3 O has 15% (and gains 0.43 e), Zn with 4 O has 6% (and gains 0.11 e)", "closest_of_those_metals": "Ga–Zn at 2.49 Å, against 3.36 in the perfect film"}}, "end_over_the_start_eV": {"r²SCAN": 0.13, "HSE06": 0.13, "DD-PBE0": 0.18, "HISS": 0.34, "HSE06, relaxed": 0.11}, "barrier_eV": {"r²SCAN": 1.41, "HSE06": 1.45, "DD-PBE0": 1.5, "HISS": 1.7, "HSE06, relaxed": 1.45}, "barrier's_range_across_methods": {"eV": 0.29, "percent_of_their_mean": 19}, "zero-point_change_eV": -0.07, "rates": {"100 °C": {"prefactor_THz": 220.0, "log10_of_the_rate_per_second": {"r²SCAN": -4.7, "HSE06": -5.2, "DD-PBE0": -5.9, "HISS": -8.6, "HSE06, relaxed": -5.2}, "range_in_decades": 3.9, "H's_rate_over_D's": 2.9}, "250 °C": {"prefactor_THz": 91.0, "log10_of_the_rate_per_second": {"r²SCAN": 0.4, "HSE06": 0.0, "DD-PBE0": -0.5, "HISS": -2.4, "HSE06, relaxed": 0.0}, "range_in_decades": 2.8, "H's_rate_over_D's": 2.0}, "400 °C": {"prefactor_THz": 65.0, "log10_of_the_rate_per_second": {"r²SCAN": 3.2, "HSE06": 3.0, "DD-PBE0": 2.6, "HISS": 1.1, "HSE06, relaxed": 3.0}, "range_in_decades": 2.2, "H's_rate_over_D's": 1.7}}}, {"hop": "from H on metal to a hydroxyl", "saddles_on_the_way": 1, "H_moves_Å": [2.45], "film's_change": {"furthest_move": "Zn by 0.71 Å", "move_over_0.5_Å": "1 Zn and 1 O", "bonds_broken": "1 Zn–O"}, "saddle": {"its_unstable_mode_moves_most": "H", "hydrogen": [{"nearest_O_Å": 1.472, "its_metals": "Zn at 1.73 Å (3 O), Ga at 1.86 Å (3 O)", "Bader_charge_e": -0.1}], "atoms_within_3.5_Å_of_the_moving_H_xyz": "H 0.00 0.00 0.00; O 0.51 -0.17 1.37; Zn -1.66 -0.46 0.10; Ga 0.83 -0.15 -1.65; Zn 2.30 0.54 0.90; O 2.07 1.08 -1.00; Zn 0.38 -2.10 1.76; O 1.47 -1.89 -1.55; O -1.56 -1.99 1.36; Zn 0.40 1.02 2.93; Ga 1.41 2.80 -1.16; O -3.20 0.43 0.91; O -2.88 -1.54 -1.09; Zn -1.73 1.91 -2.31", "imaginary_wavenumber_cm⁻¹": 1194}, "end": {"hydrogen_is": "a hydroxyl", "hydrogen": [{"nearest_O_Å": 0.97, "next_O_Å": 2.44, "between_those_O_Å": 2.77, "nearest_O's_metals": "Zn at 2.03 Å (4 O), Zn at 2.03 Å (4 O), Zn at 2.04 Å (4 O)", "Bader_charge_e": 0.52}], "trapped_electrons": {"of_the_highest_filled_level": "Ga with 3 O has 17% (and gains 0.72 e), Zn with 3 O has 15% (and gains 0.48 e)", "closest_of_those_metals": "Ga–Zn at 2.63 Å, against 3.33 in the perfect film"}}, "end_over_the_start_eV": {"r²SCAN": 0.28, "HSE06": 0.23, "DD-PBE0": 0.25, "HISS": 0.37, "HSE06, relaxed": 0.23}, "barrier_eV": {"r²SCAN": 1.43, "HSE06": 1.5, "DD-PBE0": 1.55, "HISS": 1.72, "HSE06, relaxed": 1.5}, "barrier's_range_across_methods": {"eV": 0.29, "percent_of_their_mean": 19}, "zero-point_change_eV": -0.07, "rates": {"100 °C": {"prefactor_THz": 210.0, "log10_of_the_rate_per_second": {"r²SCAN": -5.0, "HSE06": -5.9, "DD-PBE0": -6.6, "HISS": -9.0, "HSE06, relaxed": -5.9}, "range_in_decades": 4.0, "H's_rate_over_D's": 3.2}, "250 °C": {"prefactor_THz": 82.0, "log10_of_the_rate_per_second": {"r²SCAN": 0.1, "HSE06": -0.5, "DD-PBE0": -1.0, "HISS": -2.7, "HSE06, relaxed": -0.5}, "range_in_decades": 2.8, "H's_rate_over_D's": 2.0}, "400 °C": {"prefactor_THz": 58.0, "log10_of_the_rate_per_second": {"r²SCAN": 3.1, "HSE06": 2.5, "DD-PBE0": 2.2, "HISS": 0.8, "HSE06, relaxed": 2.6}, "range_in_decades": 2.2, "H's_rate_over_D's": 1.7}}}, {"hop": "H moves among the metals", "saddles_on_the_way": 1, "H_moves_Å": [4.3], "film's_change": {"furthest_move": "Ga by 1.12 Å", "move_over_0.5_Å": "1 Ga and 1 Zn", "bonds_broken": "1 Zn–O"}, "saddle": {"its_unstable_mode_moves_most": "H", "hydrogen": [{"nearest_O_Å": 2.217, "its_metals": "Ga at 1.66 Å (3 O), Zn at 1.69 Å (4 O), Ga at 2.17 Å (4 O)", "Bader_charge_e": -0.44}], "atoms_within_3.5_Å_of_the_moving_H_xyz": "H 0.00 0.00 0.00; Ga 0.26 1.14 1.17; Zn -1.08 0.65 -1.13; Ga -0.87 -1.61 1.16; O 0.38 2.13 -0.49; O 0.11 -0.39 2.22; O -2.22 -0.84 0.11; Ga 1.10 -1.40 -1.60; O 0.12 -2.40 -0.25; O -0.04 -0.32 -2.53; O 2.45 -0.50 -0.78; Zn 2.41 1.45 -0.79; O 0.46 2.47 2.37", "imaginary_wavenumber_cm⁻¹": 40}, "end": {"hydrogen_is": "H on metal", "hydrogen": [{"nearest_O_Å": 2.417, "its_metals": "Ga at 1.59 Å (3 O), Zn at 1.80 Å (3 O)", "Bader_charge_e": -0.42}]}, "end_over_the_start_eV": {"r²SCAN": 0.46, "HSE06": 0.48, "DD-PBE0": 0.47, "HISS": 0.43, "HSE06, relaxed": 0.47}, "barrier_eV": {"r²SCAN": 2.24, "HSE06": 2.3, "DD-PBE0": 2.34, "HISS": 2.49}, "barrier's_range_across_methods": {"eV": 0.26, "percent_of_their_mean": 11}, "zero-point_change_eV": 0.01, "rates": {"100 °C": {"prefactor_THz": 7.3, "log10_of_the_rate_per_second": {"r²SCAN": -17.4, "HSE06": -18.3, "DD-PBE0": -18.7, "HISS": -20.8}, "range_in_decades": 3.5, "H's_rate_over_D's": 0.8}, "250 °C": {"prefactor_THz": 9.3, "log10_of_the_rate_per_second": {"r²SCAN": -8.6, "HSE06": -9.2, "DD-PBE0": -9.6, "HISS": -11.0}, "range_in_decades": 2.5, "H's_rate_over_D's": 0.9}, "400 °C": {"prefactor_THz": 10.0, "log10_of_the_rate_per_second": {"r²SCAN": -3.7, "HSE06": -4.2, "DD-PBE0": -4.5, "HISS": -5.6}, "range_in_decades": 1.9, "H's_rate_over_D's": 0.9}}, "notes": ["At the saddle, a run in relaxed HSE06 failed."]}]}], "note_on_the_runs": "A run of rough relaxations has up to four, with the time of all and the steps of the longest.", "run_times": ["rough r²SCAN relaxations of a search, in our DFT code, 9 runs (154 atoms): 306 to 685 s each on 8 vCPUs (AMD EPYC).", "rough r²SCAN bands, with their saddles and descents, in our DFT code, 32 runs (154 atoms): 137 to 1,999 s each on 8 vCPUs (AMD EPYC, Intel Xeon).", "r²SCAN saddle search and single point, in our DFT code, 3 runs (154 atoms): 234 to 302 s each on 8 vCPUs (AMD EPYC).", "single points in HSE06, DD-PBE0, HISS, with the search for lower states, in our DFT code, 6 runs (154 atoms): 36 to 49 s each on one H200.", "HSE06 saddle search and single point, in our DFT code, 2 runs (154 atoms): 23 s each on one H200.", "r²SCAN relaxation and single point, in our DFT code, 3 runs (154 atoms): 170 to 215 s each on 8 vCPUs (AMD EPYC).", "HSE06 relaxation and single point, in our DFT code, 3 runs (154 atoms): 20 to 30 s each on one H200.", "the whole cell's rough r²SCAN force constants, by finite differences, in our DFT code, 4 runs (154 atoms): 135 to 158 s each on one H200."]}